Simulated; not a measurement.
{"formula": "Ti3Rh2Si3", "space_group": "Cmcm", "property": "plasma frequency and Fermi velocity", "method": {"name": "r²SCAN", "program": "The DFT code and BoltzTraP2 26.3.1", "known_error": "In our tests on 28 metals, its plasma frequencies missed the measured ones by 13% in the median and were mostly too high, most of all in the magnets Fe and FeSn, at 1.7 and 2.6 times the measured."}, "notes": ["BoltzTraP2 interpolated the bands from 420 irreducible k-points. The sums over the Fermi surface are at 300 K, without spin–orbit coupling. The plasma frequency is Drude's, unscreened. All electrons are taken to have one mean free path λ, which isn't calculated. Correlations that make electrons heavier are left out."], "structure": {"cell": {"a": 3.77, "b": 10.037, "c": 12.42}, "sites": [["Ti", "4c", 0, 0.1449, 0.25], ["Ti", "8f", 0, 0.433, 0.1167], ["Rh", "8f", 0, 0.275, 0.5867], ["Si", "4c", 0, 0.8552, 0.25], ["Si", "8f", 0, 0.1008, 0.0447]], "relaxed_in": "r²SCAN", "starting_structure": "a guess, made by putting other elements into a known structure and scaling its cell"}, "values": {"plasma_frequency_eV": 2.98, "rms_fermi_velocity_1e5_m_per_s": 2.78, "resistivity_times_mean_free_path_1e-16_ohm_m2": 16.7, "lowest_plasma_frequency_eV": 2.88, "highest_plasma_frequency_eV": 3.05, "resistivity_times_mean_free_path_along_best_axis_1e-16_ohm_m2": 15.7, "resistivity_times_mean_free_path_along_worst_axis_1e-16_ohm_m2": 18.5}, "ground_state": {"method": "r²SCAN", "program": "dft", "energy_above_hull_meV_per_atom": 53, "magnetic_order": "none"}, "notes_on_the_results": {"notes": ["The plasma frequency is 3.05 eV along c, 3.02 along a and 2.88 along b, with a root mean square of 2.98. On their own k-mesh, these sums have 0.64 states per eV and atom at the Fermi level.", "The resistivity times λ is 15.7 × 10⁻¹⁶ Ω m² along a, 16.1 along c and 18.5 along b, with a harmonic mean of 16.7."]}, "run_times": {"this_property": ["r²SCAN single point with band energies, 5 runs (16 atoms, 192 k-points): from 12 s (bands at 68 k-points) to 27 s (bands at 320 k-points) on 16 vCPUs (AMD EPYC), summing to 1.7 min.", "BoltzTraP2, band interpolation and Boltzmann transport, 3 runs (16 atoms, 9 bands): from 4 s (68 irreducible k-points) to 4 s (420 irreducible k-points) on 4 vCPUs (AMD EPYC), summing to 12 s.", "Together these used 28 vCPU-minutes."]}}